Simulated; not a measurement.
{"property": "nucleation of a metal on a surface: a small cluster, flat against heaped", "metal": "Mo", "atoms": 2, "substrate": "bare θ-TaN(0001), ending in Ta", "series": ["Mo clusters on bare θ-TaN(0001), ending in Ta, by the number of atoms", "Clusters of 2 atoms on bare θ-TaN(0001), ending in Ta, by the metal", "Clusters of 2 Mo atoms, by the substrate"], "slab": "The slab was cut from the bulk crystal, with 7 atomic layers, and Ta outermost on both sides. The lowest 3 are held at the bulk's places. Its cell has 84 atoms. θ-TaN has the structure of WC, and isn't the usual hexagonal phase, ε. Barrier films are mostly cubic or amorphous.", "method": "Plane-wave PAW DFT, with a dipole correction, a 3×3 k-mesh and 0.15 eV of Gaussian smearing, from which the energies are extrapolated to none. PBEsol (cutoff 510 eV) chose the structures. r²SCAN+rVV10 (510 eV) and RPBE (510 eV) relaxed those again wherever they give a value, with no wider search. All are on r²SCAN+rVV10's lattice. In the DFT code each final energy had a search for lower electronic states with collinear spins, which doesn't try every magnetic order. There is no spin–orbit, zero-point or thermal term, and no vibrations were calculated. The free atom is in each method's lowest state, which needn't be the real atom's.", "search": "The learned potentials PET-MAD-S v1.6.0 and PET-OMat-S v1.0.0 (with D3) and a third one relaxed 350 random, grown and altered starts, and any that split or came within 4.3 Å of its periodic image was dropped. PBEsol at 450 eV on a 2×2 k-mesh shifted off Γ began to relax 8 of their low structures, and went on with 2, of which 1 had the full settings. A potential also chose some of the relaxations' steps, but every structure here ends on DFT's own forces (at most 0.06 eV/Å, or 0.08 in the other relaxed methods).", "definitions": "A cluster is heaped if an atom sits on top of others, or stands over 1.2 Å above one and clearly further from the slab, so an upright one counts. Any other is called flat, and can be tilted, puckered or even three-dimensional. Either may be a saddle. One under which a bond of the slab has parted counts apart, as reacted. Reactions, alloying and defects weren't searched for. But for their difference, the energies are of the lower of flat and heaped, and a positive binding is a gain.", "known_errors": "This method missed our own marks against measurements. In r²SCAN+rVV10, dimers' binding on metals had a median error of 47% (0.09 eV; always guessing the measured median gives 34%), too strong in 6 of 14, with the right sign in 10 of 11 changes over 0.1 eV. Lone atoms' binding, nearly all on metals, had a median error of 26% (0.53 eV; always guessing the measured median gives 15%), too strong in 21 of 26, with the right sign in 48 of 62 changes over 0.1 eV. Whether the flat cluster of six is the lower gave the observed wetting in 50 of 59 pairs, and wrongly said 'wets' in 9 and 'does not wet' in 0, while guessing that metals alone are wetted gets 50. No nitride, silica or passivated face was among these. A search of twice the effort from another seed, on 25 random pairs of this sort, ended over 0.1 eV lower for 8 of 129 structures and as much higher for 1 (by at most 1.2 eV, or 11% of that one's binding against free atoms). It found 6 forms that the first hadn't, and missed 3. With a denser mesh (and a metal one layer thicker) or a wider sheet, the binding per atom of 12 clusters of four against free atoms moved by at most 0.09 eV (2%). Heaped less flat moved by at most 0.11 eV (10% of its mean size), but for one case whose new search missed the lowest heap, by 2.0 eV.", "doubts": ["Some of these results are doubtful; see the notes after them."], "energies_eV": {"binding per atom, against lone adatoms": {"PBEsol": 0.44, "r²SCAN+rVV10": 0.35, "RPBE": 0.36}, "binding of the last atom, against a lone adatom": {"PBEsol": 0.89, "r²SCAN+rVV10": 0.7, "RPBE": 0.71}, "energy per atom over the bulk metal": {"PBEsol": 0.78, "r²SCAN+rVV10": 0.66, "RPBE": 0.53}, "binding per atom, against free atoms": {"PBEsol": 6.34, "r²SCAN+rVV10": 5.33, "RPBE": 5.12}}, "agreement_on_the_sign": {"binding per atom, against lone adatoms": "all 3 methods agree"}, "forms_not_found": {"heaped": "The potentials' search gave no heaped structure, so DFT tried none."}, "structures_in_PBEsol": {"surface_cell_ang": [[10.15, 0.0], [-5.07, 8.79]], "flat": {"shape": "a line", "raised_atoms": 0, "distances_between_neighbours_ang": [2.21], "each_atom's_nearest_in_the_slab_ang": ["Ta 2.58, Ta 2.63, Ta 2.96", "Ta 2.58, Ta 2.61, Ta 2.94"], "heights_over_the_clean_slab's_highest_atom_but_H_ang": [2.09, 2.08], "largest_move_of_a_slab_atom_but_H_ang": 0.04, "bader_charge_e": -0.55, "atoms'_Hirshfeld_moments_muB": [0.0, 0.0], "moment_of_the_cell_muB": 0.0, "work_function_eV": 4.01, "binding_within_the_cluster_lifted_off_and_frozen_eV": 3.82, "binding_of_that_frozen_cluster_to_the_slab_eV": 8.86, "distance_to_its_periodic_image_ang": 8.1, "atoms_from_its_middle_ang": ["Mo -1.04 -0.36 0.00", "Mo 1.04 0.36 0.00"], "nearest_slab_atoms_ang": ["Ta -0.01 1.48 -2.07", "Ta 0.03 -1.46 -2.08", "Ta 2.54 0.00 -2.10", "Ta -2.56 0.03 -2.11"]}}, "lone_adatom": {"binding_against_the_free_atom_eV": {"PBEsol": 5.9, "r²SCAN+rVV10": 4.98, "RPBE": 4.76}, "in_PBEsol": {"each_atom's_nearest_in_the_slab_ang": ["Ta 2.55, Ta 2.55, Ta 2.56"], "heights_over_the_clean_slab's_highest_atom_but_H_ang": [1.88], "largest_move_of_a_slab_atom_but_H_ang": 0.05, "bader_charge_e": -0.44, "atoms'_Hirshfeld_moments_muB": [0.0], "moment_of_the_cell_muB": 0.0, "work_function_eV": 4.5}}, "free_atom's_unpaired_electrons": {"PBEsol": 6.0, "r²SCAN+rVV10": 6.0, "RPBE": 6.0}, "bulk_metal_cohesive_energy_eV": {"PBEsol": 7.12, "r²SCAN+rVV10": 5.99, "RPBE": 5.65}, "clean_slab_in_PBEsol": {"work_function_eV": 5.13}, "notes_on_the_results": {"doubts": ["The program questioned the state or energy of the clean slab in r²SCAN+rVV10 (lower_energy_magnetic_state, unconfirmed_state).", "The clean slab is magnetic in r²SCAN+rVV10, which may be an artefact, and the energies there include whatever of that magnetism the metal quenches."]}, "run_times": ["relaxations with a learned potential, and not DFT, 5 runs (85 to 86 atoms): 1 to 6 s each on one shared H100.", "search for a cluster's structures on the learned potential PET-MAD-S v1.6.0, 2 runs (85 to 86 atoms): 166 to 401 s each on 8 vCPUs (AMD EPYC).", "search for a cluster's structures on the learned potential PET-OMat-S v1.0.0, 2 runs (85 to 86 atoms): 77 to 235 s each on 8 vCPUs (AMD EPYC, Intel Xeon).", "PBEsol points of a first look at a cluster, in the DFT code, 4 runs (85 to 86 atoms): 274 to 368 s each on 8 vCPUs (AMD EPYC, Intel Xeon).", "PBEsol points of a first look at a cluster (first steps chosen on PET-MAD-S v1.6.0, corrected to them), in the DFT code, 5 runs (85 to 86 atoms): 227 to 321 s each on 8 vCPUs (AMD EPYC).", "PBEsol points of a first look at a cluster (first steps chosen on PET-OMat-S v1.0.0, corrected to them), in the DFT code, 5 runs (85 to 86 atoms): 280 to 337 s each on 8 vCPUs (AMD EPYC).", "PBEsol points that relax a cluster (first steps chosen on PET-MAD-S v1.6.0, corrected to them), in the DFT code, 2 runs (85 to 86 atoms): 180 to 192 s each on 8 vCPUs (AMD EPYC).", "PBEsol points that relax a cluster (first steps chosen on PET-OMat-S v1.0.0, corrected to them), in the DFT code (86 atoms): 343 s on 8 vCPUs (AMD EPYC).", "PBEsol points that relax a cluster, with the search for lower states (first steps chosen on PET-MAD-S v1.6.0, corrected to them), in the DFT code, 2 runs (85 to 86 atoms): 685 to 893 s each on 16 vCPUs (AMD EPYC).", "r²SCAN+rVV10 points that relax a cluster, with the search for lower states (first steps chosen on PET-MAD-S v1.6.0, corrected to them), in the DFT code, 2 runs (85 to 86 atoms): 4,104 to 6,531 s each on 16 vCPUs (AMD EPYC).", "RPBE points that relax a cluster, with the search for lower states (first steps chosen on PET-MAD-S v1.6.0, corrected to them), in the DFT code, 2 runs (85 to 86 atoms): 852 to 962 s each on 16 vCPUs (AMD EPYC).", "PBEsol single points of a cluster lifted off its slab, with the search for lower states, in the DFT code (2 atoms): 27 s on 8 vCPUs (AMD EPYC).", "r²SCAN+rVV10 relaxation of a clean slab (84 atoms): 3,767 s on 16 vCPUs (AMD EPYC).", "PBEsol relaxation of a clean slab, 2 runs (84 atoms): 87 to 429 s each on 16 vCPUs (AMD EPYC).", "test of whether clusters break a slab's bonds, on the learned potential PET-MAD-S v1.6.0 (88 atoms): 117 s on 4 vCPUs (AMD EPYC).", "test of whether clusters break a slab's bonds, on the learned potential PET-OMat-S v1.0.0 (88 atoms): 116 s on 4 vCPUs (AMD EPYC).", "drawing of a cluster's random starts, 14 runs (85 to 90 atoms): 1 to 3 s each on 4 vCPUs (AMD EPYC).", "PBEsol points that relax a cluster, with the search for lower states (first steps chosen on PET-OMat-S v1.0.0, corrected to them), in the DFT code (85 atoms): 630 s on 16 vCPUs (AMD EPYC).", "RPBE relaxation of a clean slab, 2 runs (84 atoms): 118 to 482 s each on 16 vCPUs (AMD EPYC).", "PBEsol single point of a clean slab, with the search for lower states, in the DFT code (84 atoms): 392 s on 16 vCPUs (AMD EPYC).", "PBEsol states of a free atom in the DFT code (1 atoms): 13 s on 8 vCPUs (AMD EPYC).", "PBEsol relaxation of a bulk metal in the DFT code (1 atoms): 8 s on 8 vCPUs (AMD EPYC).", "r²SCAN+rVV10 single point of a clean slab, with the search for lower states, in the DFT code (84 atoms): 2,877 s on 16 vCPUs (AMD EPYC).", "r²SCAN+rVV10 states of a free atom in the DFT code (1 atoms): 32 s on 8 vCPUs (AMD EPYC).", "r²SCAN+rVV10 relaxation of a bulk metal in the DFT code (1 atoms): 11 s on 8 vCPUs (AMD EPYC).", "RPBE single point of a clean slab, with the search for lower states, in the DFT code (84 atoms): 492 s on 16 vCPUs (AMD EPYC).", "RPBE states of a free atom in the DFT code (1 atoms): 12 s on 8 vCPUs (AMD EPYC).", "RPBE relaxation of a bulk metal in the DFT code (1 atoms): 7 s on 8 vCPUs (AMD EPYC)."]}